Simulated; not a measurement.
{"formula": "Mn4Ga11", "space_group": "P-1", "property": "Bader charges", "method": {"name": "r²SCAN, with Bader's analysis of the density", "program": "our DFT code", "known_error": "In our tests on over 100 crystals, our DFT code's and VASP's mean charges of an element differed by 0.01 e in the median, and by about 0.3 e at most, in perchlorates, where our DFT code's match a calculation with all the electrons."}, "notes": ["Sites are numbered by element in the order of the structure's list, and are given only where an element's atoms differ by 0.05 e or more.", "A Bader charge is not an oxidation state: in a salt it's usually smaller, and in an alloy it also counts how the atoms share the space.", "Our own script averages the atoms' charges, and gives any maximum of the density on a bond between two like atoms of a non-metal or metalloid to those atoms.", "Electrons between the atoms, as in an electride, count as an atom's unless the density has a maximum there.", "The remaining notes are on the crystal's structure and ground state.", "r²SCAN can give a metal moments that are too large, or that the real one lacks, and can choose the wrong order."], "structure": {"cell": {"a": 5.126, "b": 5.203, "c": 9.116, "alpha": 87.07, "beta": 75.86, "gamma": 78}, "sites": [["Mn", "2i", 0.2668, 0.6652, 0.1414], ["Mn", "2i", 0.4624, 0.3646, 0.3805], ["Ga", "1a", 0, 0, 0], ["Ga", "2i", 0.0569, 0.517, 0.6273], ["Ga", "2i", 0.1153, -0.0036, 0.6966], ["Ga", "2i", 0.2144, 0.4704, 0.8824], ["Ga", "2i", 0.3696, 0.8709, 0.3829], ["Ga", "2i", 0.4293, 0.1539, 0.1236]], "relaxed_in": "r²SCAN", "starting_structure": "a guess, made by putting other elements into another crystal's structure, and relaxing or resizing it with learned potentials"}, "values": {"mean_charges_e": {"Mn": 0.28, "Ga": -0.1}, "charges_of_unlike_sites_e": {"Mn1": 0.24, "Mn2": 0.31, "Ga1": -0.22, "Ga2": -0.13, "Ga3": -0.12, "Ga4": -0.06, "Ga5": -0.08, "Ga6": -0.04}, "mean_basin_volumes_Å3": {"Mn": 12.7, "Ga": 16.3}}, "ground_state": {"method": "r²SCAN", "program": "our DFT code", "energy_above_hull_meV_per_atom": 73, "magnetic_order": "antiferromagnetic"}, "run_times": {"this_property": ["Our DFT code, r²SCAN single point with Bader charges (30 atoms, 210 k-points, spin-polarised): 3.1 min on 16 vCPUs (AMD EPYC)."]}}